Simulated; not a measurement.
{"series": "The (433) twin boundary in C11b crystals", "what_changes": "the crystal", "about": "These values are gathered from the members' own records, and the series may have further members that aren't given here. A pair of members is compared in the methods that have both. The methods disagree on it if two put it in opposite orders, each by more than any stated margin, and it's otherwise too close to tell if one is within that margin. Signs are counted likewise. A percentage is null where the mean size is within the margin. Agreement between methods doesn't show that they're right.", "quantities": [{"quantity": "the boundary's energy, in J/m²", "methods_and_checks": ["DFT at 0 K in the DFT code, on the lowest form that a search with potentials found, but for any that was set aside. r²SCAN relaxed it, and PBEsol and RPBE are single points, scaled to their own bulk volumes. The boundary has the crystal's own composition. The parted faces keep the boundary's repeat, with no larger reconstruction, and may keep part of the boundary. A larger repeat or a further search may find a weaker cut. Our energies of conducting compounds' boundaries have no lab check, as we found no usable measurement."], "members": [{"member": "MoSi2", "r²SCAN": 1.818, "PBEsol": 1.787, "RPBE": 1.608}, {"member": "WSi2", "r²SCAN": 1.852, "PBEsol": 1.805, "RPBE": 1.616}], "agreement": {"margin": 0.02, "all methods": {"on_each_member's_sign": {"agree": 2, "disagree": 0}, "on_each_pair's_order": {"agree": 0, "disagree": 0, "too_close_to_tell": 1}}, "PBEsol against r²SCAN": {"on_each_member's_sign": {"agree": 2, "disagree": 0}, "on_each_pair's_order": {"agree": 0, "disagree": 0, "too_close_to_tell": 1}, "mean_difference": -0.039, "mean_absolute_difference_as_percent_of_the_mean_size": 2.1, "mean_absolute_difference_in_changes_between_members_as_percent_of_their_mean_size": 47.1}, "RPBE against r²SCAN": {"on_each_member's_sign": {"agree": 2, "disagree": 0}, "on_each_pair's_order": {"agree": 0, "disagree": 0, "too_close_to_tell": 1}, "mean_difference": -0.223, "mean_absolute_difference_as_percent_of_the_mean_size": 12.2, "mean_absolute_difference_in_changes_between_members_as_percent_of_their_mean_size": 76.5}}}, {"quantity": "the work of separation, in J/m²", "methods_and_checks": ["DFT at 0 K in the DFT code, on the lowest form that a search with potentials found, but for any that was set aside. r²SCAN relaxed it, and PBEsol and RPBE are single points, scaled to their own bulk volumes. The boundary has the crystal's own composition. The parted faces keep the boundary's repeat, with no larger reconstruction, and may keep part of the boundary. A larger repeat or a further search may find a weaker cut. Our energies of conducting compounds' boundaries have no lab check, as we found no usable measurement."], "members": [{"member": "MoSi2", "r²SCAN": 3.08, "PBEsol": 3.46, "RPBE": 2.66}, {"member": "WSi2", "r²SCAN": 3.31, "PBEsol": 3.66, "RPBE": 2.86}], "agreement": {"margin": 0.04, "all methods": {"on_each_member's_sign": {"agree": 2, "disagree": 0}, "on_each_pair's_order": {"agree": 1, "disagree": 0}}, "PBEsol against r²SCAN": {"on_each_member's_sign": {"agree": 2, "disagree": 0}, "on_each_pair's_order": {"agree": 1, "disagree": 0}, "mean_difference": 0.365, "mean_absolute_difference_as_percent_of_the_mean_size": 11.4, "mean_absolute_difference_in_changes_between_members_as_percent_of_their_mean_size": 13.0}, "RPBE against r²SCAN": {"on_each_member's_sign": {"agree": 2, "disagree": 0}, "on_each_pair's_order": {"agree": 1, "disagree": 0}, "mean_difference": -0.435, "mean_absolute_difference_as_percent_of_the_mean_size": 13.6, "mean_absolute_difference_in_changes_between_members_as_percent_of_their_mean_size": 13.0}}}, {"quantity": "the excess volume, in Å³/Å²", "methods_and_checks": ["DFT at 0 K in the DFT code, on the lowest form that a search with potentials found, but for any that was set aside. r²SCAN relaxed it, and PBEsol and RPBE are single points, scaled to their own bulk volumes. The boundary has the crystal's own composition. The parted faces keep the boundary's repeat, with no larger reconstruction, and may keep part of the boundary. A larger repeat or a further search may find a weaker cut. Our energies of conducting compounds' boundaries have no lab check, as we found no usable measurement."], "members": [{"member": "MoSi2", "r²SCAN": 0.2}, {"member": "WSi2", "r²SCAN": 0.25}]}]}